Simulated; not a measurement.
{"property": "local vibrational modes of a defect", "host": "silicon", "formula": "Si", "defect": "C on a site of Si paired with Ga on a site of Si", "symbol": "C_Si–Ga_Si", "charge": "-1", "space_group_of_the_host": "Fd-3m", "series": ["Local modes of C on a site of Si paired with another defect, in silicon", "Local modes of C_Si–Ga_Si in silicon, by charge", "Local modes of C_Si–Ga_Si(-1) across hosts"], "method": "Every value is calculated by DFT, and not measured, in the plane-wave PAW program VASP 6.6.1, and is in the meta-GGA r²SCAN unless it's under another method's name. The cell has 216 sites, on the lattice of r²SCAN in our DFT code, with one mean-value k-point, a cutoff of 500 eV and the PAW files C_GW_new, Ga_d_GW and Si. Its charge has a uniform background, and its forces no correction for that. Each run began with a rough one in PBEsol, from neutral atoms, whose mismatch in charge can set off a BRMIX warning there. The form and spin that it starts from were the lowest at this charge in HSE06, in a search of many sites, shapes and spins in our DFT code, on an earlier build, in which this charge is stable for some Fermi levels. That leaves out states whose carrier spreads into the host's bands. Such a search misses a lower form in about 4% of cases. r²SCAN relaxed that start, and moved the light atom (C#1) by ±0.02 Å along three axes. The other force constants began as the perfect supercell's in r²SCAN, with guessed springs for new bonds. Those that a local mode needs were then calculated, by further moves along it, until at least 95% of it lay along calculated moves. That analysis is by our own code. To compare methods, r²SCAN, the screened hybrid HSE06 and the GGAs PBEsol and RPBE were each set to relax the defect in a cell of 64 sites with one k-point, and to move it there along the highest of those modes, up to three (only the highest of a degenerate set), allowing for a small change in their shape. All keep that one lattice. Each method's own would change its values. There is no dispersion term, spin–orbit coupling, temperature or zero-point expansion of the lattice.", "lab_check": "For modes of heavier atoms, r²SCAN passed a check against 45 measured lines in semiconductors, with none in an oxide. It found no mode for one. Its harmonic values of the rest were 2.0% off on average and 9% at worst, and its changes between defects in one host were 8% off, with the right sign in 269 of the 270 that were over 3%. HSE06 was about 2% off, and PBEsol and RPBE 3 to 4% too low. Over both H and heavier atoms, 45 isotope shifts were 4.6% off. Most of the measured lines were read in abstracts, reviews and tables, and no mode in a gap of the host's bands was among them.", "known_error": "In four defects in silicon, a 2×2×2 k-mesh changed the local modes in this cell by at most 1.3%. But it changed the two of H beside Pt by 6% and 25%, and H beside Ag didn't converge on it, so a defect with a deep level and a soft bond can be much further off. Harder PAW files at 950 eV changed 115 defects' modes by 0.5% on average and 7% at most. Moving every atom changed three defects' by at most 0.2%. A mode near a band's edge can count as local in one cell and not in another, and one can be missed if it's weakly localised, above all in a gap, or if it lies mostly on a displaced neighbour. Under 1,000 cm⁻¹ HSE06's values, which come from its forces, are now and then rough. ", "definitions": "A local mode here lies outside the perfect crystal's phonon bands (over 1% above their top, or in a gap and 2.5% clear of them), and has at least 30% of its kinetic energy on the light atoms and their neighbours. The defect's other atoms may have modes of their own, which are given apart, and only where they were calculated and lie over 2% above the bands. The point group is that of the atoms within about 3 Å of the defect, to 0.05 Å. Modes that it makes degenerate are given as one, at their mean, since the cell's shape and its k-points can split them, and can lower the point group too. Wavenumbers are harmonic unless they're called anharmonic, and are for each element's commonest isotope. Whether a mode shows in infrared absorption or Raman scattering isn't calculated. A light atom's force constants and own wavenumbers are with every other atom held, along its three principal axes, and aren't lines of a spectrum. Its quartiles are those of the wavenumbers among which its kinetic energy along that axis is shared once all atoms move. Inside the host's bands these are rough, since they rest mostly on the perfect crystal's force constants, and are no sharp lines. A small v is a vacancy.", "structure_in_r²SCAN": {"shape": "One C lies on a 4-fold site of Si, with 3 Si at 1.97 Å and 1 Ga at 2.15 Å. One Ga lies 0.34 Å from a 4-fold site of Si, with 1 C at 2.15 Å and 3 Si at 2.43 to 2.44 Å. Those two atoms are 2.15 Å apart.", "point_group": "C3v", "atoms_Å": {"C#1": "0.000 0.000 0.000", "Si#2": "1.099 -1.095 1.208", "Si#3": "-1.208 -1.096 -1.099", "Si#4": "1.097 1.211 -1.097", "Ga#5": "-1.243 1.246 1.242"}, "largest_force_left_eV/Å": 0.003}, "electrons_in_r²SCAN": {"net_spin_μB": 0, "least_gap_within_one_spin_at_the_k_point_eV": 1.09, "energies_of_other_net_spins_above_it_unrelaxed_with_64_sites_and_one_k_point_eV": {"2 μB": 1.25}}, "top_of_the_host's_phonon_bands_in_r²SCAN": "519 cm⁻¹, from the force constants of a perfect cell of 216 sites.", "local_modes": [{"r²SCAN_wavenumber_cm⁻¹": 644, "degeneracy": 2, "split_in_this_cell_into_cm⁻¹": [646, 641], "lies": "24% above the host's phonon bands", "shares_of_its_kinetic_energy": {"C#1": 0.81, "Si#2": 0.06, "Si#3": 0.06, "Si#4": 0.06}, "isotopes_in_r²SCAN": [{"change": "¹³C in place of ¹²C at C#1", "wavenumber_cm⁻¹": 623, "shift_cm⁻¹": -20.4}], "by_method_with_64_sites_and_one_k_point_cm⁻¹": {"r²SCAN": 637, "HSE06": 657, "PBEsol": 643, "RPBE": 637}, "methods'_range_as_%_of_their_mean": 3.1}, {"r²SCAN_wavenumber_cm⁻¹": 541, "degeneracy": 1, "lies": "4% above the host's phonon bands", "shares_of_its_kinetic_energy": {"C#1": 0.71, "Si#3": 0.06, "Si#2": 0.06, "Si#4": 0.06}, "moves_for_a_longest_of_1": {"C#1": "0.58 -0.56 -0.59", "Si#2": "-0.13 0.13 0.03", "Si#3": "-0.04 0.13 0.13", "Si#4": "-0.13 0.03 0.13"}, "changes_of_bonds_with_those_moves": {"C#1–Si#2": -0.4, "C#1–Si#3": -0.41, "C#1–Si#4": -0.44, "C#1–Ga#5": 1.04}, "direction_of_C#1's_move": "1° from a ⟨111⟩ direction", "isotopes_in_r²SCAN": [{"change": "¹³C in place of ¹²C at C#1", "wavenumber_cm⁻¹": 527, "shift_cm⁻¹": -14.0}], "by_method_with_64_sites_and_one_k_point_cm⁻¹": {"r²SCAN": 542, "HSE06": 558, "PBEsol": 538, "RPBE": 536}, "methods'_range_as_%_of_their_mean": 3.9}], "light_atoms_in_r²SCAN": [{"atom": "C#1", "neighbours_Å": {"Si#2": 1.966, "Si#3": 1.966, "Si#4": 1.968, "Ga#5": 2.155}, "principal_axes": [{"axis": "0.70 -0.02 0.72", "force_constant_eV/Å²": 15.7, "own_wavenumber_cm⁻¹": 596, "quartiles_cm⁻¹": [650, 650, 650]}, {"axis": "-0.41 -0.83 0.38", "force_constant_eV/Å²": 15.4, "own_wavenumber_cm⁻¹": 591, "quartiles_cm⁻¹": [640, 640, 640]}, {"axis": "-0.58 0.56 0.59", "force_constant_eV/Å²": 11.2, "own_wavenumber_cm⁻¹": 503, "quartiles_cm⁻¹": [490, 540, 540]}]}], "bonds_by_method_with_64_sites_and_one_k_point_Å": {"mean from C#1 to Si#2, Si#3 and Si#4": {"r²SCAN": 1.979, "HSE06": 1.975, "PBEsol": 1.972, "RPBE": 1.979}}, "host_crystal": {"primitive_cell_Å": ["0.0000 2.7221 -2.7221", "-2.7221 -2.7221 0.0000", "0.0000 2.7221 2.7221"], "supercell_matrices": {"216 sites": [[-3, -6, -3], [-3, 0, 3], [-3, 0, -3]], "64 sites": [[-2, -4, -2], [-2, 0, 2], [-2, 0, -2]]}}, "run_times": ["r²SCAN relaxation, force constants and local modes, in VASP, in the main cell (216 atoms): 3,764 s on 32 vCPUs (AMD EPYC).", "r²SCAN relaxation and displacements, in VASP, in the small cell (64 atoms): 358 s on 16 vCPUs (AMD EPYC).", "HSE06 relaxation and displacements, in VASP, in the small cell (64 atoms): 665 s on 16 vCPUs (AMD EPYC).", "PBEsol relaxation and displacements, in VASP, in the small cell (64 atoms): 114 s on 16 vCPUs (AMD EPYC).", "RPBE relaxation and displacements, in VASP, in the small cell (64 atoms): 151 s on 16 vCPUs (AMD EPYC).", "r²SCAN single point at another spin, in VASP, in the small cell (64 atoms): 91 s on 16 vCPUs (AMD EPYC)."]}